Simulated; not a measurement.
{"series": "Adsorption of PhSH on H-ended (100) faces", "what_changes": "the semiconductor", "about": "These values are gathered from the members' own records, and the series may have further members that aren't given here. A pair of members is compared in the methods that have both. The methods disagree on it if two put it in opposite orders, each by more than any stated margin, and it's otherwise too close to tell if one is within that margin. Signs are counted likewise. A percentage is null where the mean size is within the margin. Agreement between methods doesn't show that they're right.", "quantities": [{"quantity": "adsorption energy, in eV", "methods_and_checks": ["Plane-wave PAW DFT, with one adsorbate in a periodic slab's cell. A learned potential proposed the poses, r²SCAN+rVV10 relaxed the best, and the other functionals took its lowest structure, which they relaxed again on metals and left as it was elsewhere, so another form may be lower in them. Each value is for the lowest structure found in which the adsorbate stays whole, counted from the clean slab and the free adsorbate, and is negative for binding. A member that reacted in every start, or in effect in its lowest structure, is missing. Reactions weren't searched for and no barrier was calculated, so a member with no remark on a lower product may be only metastable too. Members can also differ in their cell, as each one's coverage shows, and unlike surfaces in their slab's thickness and in how fully they're ended."], "members": [{"member": "diamond(100)-(2×1), with one H on each dimer atom", "note": "1.0 per nm²; no bond to the surface; its class is unchecked against measurements", "r²SCAN+rVV10": -0.52, "rev-vdW-DF2": -0.45, "RPBE-D3": -0.48, "HSE06-D3": -0.56, "ωB97M-V": -0.63}, {"member": "Si(100)-(2×1), with one H on each dimer atom", "note": "0.8 per nm²; no bond to the surface; its class is unchecked against measurements", "r²SCAN+rVV10": -0.39, "rev-vdW-DF2": -0.4, "RPBE-D3": -0.4, "HSE06-D3": -0.54, "ωB97M-V": -0.5}, {"member": "Si₀.₅Ge₀.₅(100)-(2×1), with one H on each dimer atom", "note": "0.8 per nm²; no bond to the surface; its class is unchecked against measurements", "r²SCAN+rVV10": -0.42, "rev-vdW-DF2": -0.41, "RPBE-D3": -0.43, "HSE06-D3": -0.57, "ωB97M-V": -0.52}], "agreement": {"margin": 0.05, "all methods": {"on_each_member's_sign": {"agree": 3, "disagree": 0}, "on_each_pair's_order": {"agree": 0, "disagree": 0, "too_close_to_tell": 3}}, "rev-vdW-DF2 against r²SCAN+rVV10": {"on_each_member's_sign": {"agree": 3, "disagree": 0}, "on_each_pair's_order": {"agree": 0, "disagree": 0, "too_close_to_tell": 3}, "mean_difference": 0.0233, "mean_absolute_difference_as_percent_of_the_mean_size": 6.8, "mean_absolute_difference_in_changes_between_members_as_percent_of_their_mean_size": 61.5}, "RPBE-D3 against r²SCAN+rVV10": {"on_each_member's_sign": {"agree": 3, "disagree": 0}, "on_each_pair's_order": {"agree": 1, "disagree": 0, "too_close_to_tell": 2}, "mean_difference": 0.00667, "mean_absolute_difference_as_percent_of_the_mean_size": 4.5, "mean_absolute_difference_in_changes_between_members_as_percent_of_their_mean_size": 38.5}, "HSE06-D3 against r²SCAN+rVV10": {"on_each_member's_sign": {"agree": 3, "disagree": 0}, "on_each_pair's_order": {"agree": 0, "disagree": 0, "too_close_to_tell": 3}, "mean_difference": -0.113, "mean_absolute_difference_as_percent_of_the_mean_size": 25.6, "mean_absolute_difference_in_changes_between_members_as_percent_of_their_mean_size": 84.6}, "ωB97M-V against r²SCAN+rVV10": {"on_each_member's_sign": {"agree": 3, "disagree": 0}, "on_each_pair's_order": {"agree": 2, "disagree": 0, "too_close_to_tell": 1}, "mean_difference": -0.107, "mean_absolute_difference_as_percent_of_the_mean_size": 24.1, "mean_absolute_difference_in_changes_between_members_as_percent_of_their_mean_size": 7.7}}}]}